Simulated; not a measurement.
{"series": "Bi at the grain boundaries of Cu (fcc)", "what_changes": "the boundary", "about": "These values are gathered from the members' own records, and the series may have further members that aren't given here. A pair of members is compared in the methods that have both. The methods disagree on it if two put it in opposite orders, each by more than any stated margin, and it's otherwise too close to tell if one is within that margin. Signs are counted likewise. A percentage is null where the mean size is within the margin. Agreement between methods doesn't show that they're right.", "quantities": [{"quantity": "segregation energy, in eV: the guest's lowest form at the boundary less its lowest in the bulk, so negative where it's bound", "methods_and_checks": ["r²SCAN relaxations, from a learned potential's search, with the other methods as single points on those structures, scaled to their own lattices. They're at 0 K, with one guest in a small periodic cell. In our tests on 14 cases in metals, twice the area moved the lowest segregation energy by 0.04 eV on average (6% of the mean size, and at most 0.20 eV), and the change in the work of separation by 0.05 eV on average (5% of the mean size, and at most 0.39 eV). Harder searches on other potentials found a form over 0.05 eV lower, in the bulk or at the boundary, in none of 40 random cases, and on the faces in 1 of 40. This sort missed its lab check, of segregation energies in metals. Differences between guests' enthalpies in one metal were off by 0.43 eV, or 139% of their measured size. The median of three of our higher-energy boundaries stood for a polycrystal. Ours is the lowest site's energy at 0 K, while a measurement is made hot, and averages over many sites."], "members": [{"member": "Σ3 (111)[1-10] symmetric tilt boundary", "r²SCAN": 0.03, "PBEsol": 0.02, "RPBE": 0.03}, {"member": "Σ11 (113)[1-10] symmetric tilt boundary", "r²SCAN": -0.59, "PBEsol": -0.6, "RPBE": -0.49}, {"member": "Σ7 (111) twist boundary", "r²SCAN": -0.53, "PBEsol": -0.54, "RPBE": -0.45}, {"member": "Σ3 (112)[1-10] symmetric tilt boundary", "r²SCAN": -0.67, "PBEsol": -0.66, "RPBE": -0.59}, {"member": "Σ9 (114)[1-10] symmetric tilt boundary", "r²SCAN": -0.97, "PBEsol": -1.0, "RPBE": -0.84}, {"member": "Σ9 (111)/(-1-15)[1-10] asymmetric tilt boundary", "r²SCAN": -1.01, "PBEsol": -1.02, "RPBE": -0.87}, {"member": "Σ11 (332)[1-10] symmetric tilt boundary", "r²SCAN": -1.13, "PBEsol": -1.14, "RPBE": -0.97}, {"member": "Σ5 (001) twist boundary", "r²SCAN": -1.09, "PBEsol": -1.1, "RPBE": -0.93}, {"member": "Σ13 (320)[001] symmetric tilt boundary", "r²SCAN": -1.47, "PBEsol": -1.47, "RPBE": -1.26}, {"member": "Σ9 (221)[1-10] symmetric tilt boundary", "r²SCAN": -0.64, "PBEsol": -0.69, "RPBE": -0.55}, {"member": "Σ19 (331)[1-10] symmetric tilt boundary", "r²SCAN": -0.94, "PBEsol": -0.95, "RPBE": -0.79}, {"member": "Σ13 (431)[-111] symmetric tilt boundary", "r²SCAN": -1.47, "PBEsol": -1.5, "RPBE": -1.27}, {"member": "Σ7 (321)[-111] symmetric tilt boundary", "r²SCAN": -1.23, "PBEsol": -1.26, "RPBE": -1.07}, {"member": "Σ5 (310)[001] symmetric tilt boundary", "r²SCAN": -1.56, "PBEsol": -1.6, "RPBE": -1.36}, {"member": "Σ17 (410)[001] symmetric tilt boundary", "r²SCAN": -1.74, "PBEsol": -1.79, "RPBE": -1.52}, {"member": "Σ5 (210)[001] symmetric tilt boundary", "r²SCAN": -1.33, "PBEsol": -1.32, "RPBE": -1.12}], "agreement": {"margin": 0.05, "all methods": {"on_each_member's_sign": {"agree": 15, "disagree": 0, "too_close_to_tell": 1}, "on_each_pair's_order": {"agree": 112, "disagree": 0, "too_close_to_tell": 8}}, "PBEsol against r²SCAN": {"on_each_member's_sign": {"agree": 15, "disagree": 0, "too_close_to_tell": 1}, "on_each_pair's_order": {"agree": 114, "disagree": 0, "too_close_to_tell": 6}, "mean_difference": -0.0175, "mean_absolute_difference_as_percent_of_the_mean_size": 2.0, "mean_absolute_difference_in_changes_between_members_as_percent_of_their_mean_size": 4.0}, "RPBE against r²SCAN": {"on_each_member's_sign": {"agree": 15, "disagree": 0, "too_close_to_tell": 1}, "on_each_pair's_order": {"agree": 112, "disagree": 0, "too_close_to_tell": 8}, "mean_difference": 0.143, "mean_absolute_difference_as_percent_of_the_mean_size": 14.0, "mean_absolute_difference_in_changes_between_members_as_percent_of_their_mean_size": 13.1}}}, {"quantity": "change in the ideal work of separation, in eV for each guest, when the boundary is parted into two free faces, with the guest in its lowest form on or just under either face", "methods_and_checks": ["r²SCAN relaxations, from a learned potential's search, with the other methods as single points on those structures, scaled to their own lattices. They're at 0 K, with one guest in a small periodic cell. In our tests on 14 cases in metals, twice the area moved the lowest segregation energy by 0.04 eV on average (6% of the mean size, and at most 0.20 eV), and the change in the work of separation by 0.05 eV on average (5% of the mean size, and at most 0.39 eV). Harder searches on other potentials found a form over 0.05 eV lower, in the bulk or at the boundary, in none of 40 random cases, and on the faces in 1 of 40. This sort passed its lab check, of the sign of a guest's effect on cohesion in metals. Most of those measurements are loose, and the size of the change is unchecked."], "members": [{"member": "Σ3 (111)[1-10] symmetric tilt boundary", "r²SCAN": -2.82, "PBEsol": -2.65, "RPBE": -2.28}, {"member": "Σ11 (113)[1-10] symmetric tilt boundary", "r²SCAN": -2.52, "PBEsol": -2.35, "RPBE": -2.0}, {"member": "Σ7 (111) twist boundary", "r²SCAN": -2.25, "PBEsol": -2.07, "RPBE": -1.78}, {"member": "Σ3 (112)[1-10] symmetric tilt boundary", "r²SCAN": -2.47, "PBEsol": -2.3, "RPBE": -1.92}, {"member": "Σ9 (114)[1-10] symmetric tilt boundary", "r²SCAN": -2.09, "PBEsol": -1.88, "RPBE": -1.59}, {"member": "Σ9 (111)/(-1-15)[1-10] asymmetric tilt boundary", "r²SCAN": -2.09, "PBEsol": -1.92, "RPBE": -1.61}, {"member": "Σ11 (332)[1-10] symmetric tilt boundary", "r²SCAN": -2.06, "PBEsol": -1.88, "RPBE": -1.6}, {"member": "Σ5 (001) twist boundary", "r²SCAN": -1.83, "PBEsol": -1.69, "RPBE": -1.41}, {"member": "Σ13 (320)[001] symmetric tilt boundary", "r²SCAN": -1.82, "PBEsol": -1.63, "RPBE": -1.39}, {"member": "Σ9 (221)[1-10] symmetric tilt boundary", "r²SCAN": -2.49, "PBEsol": -2.27, "RPBE": -1.96}, {"member": "Σ19 (331)[1-10] symmetric tilt boundary", "r²SCAN": -2.24, "PBEsol": -2.06, "RPBE": -1.76}, {"member": "Σ13 (431)[-111] symmetric tilt boundary", "r²SCAN": -1.8, "PBEsol": -1.6, "RPBE": -1.37}, {"member": "Σ7 (321)[-111] symmetric tilt boundary", "r²SCAN": -2.03, "PBEsol": -1.82, "RPBE": -1.55}, {"member": "Σ5 (310)[001] symmetric tilt boundary", "r²SCAN": -1.71, "PBEsol": -1.47, "RPBE": -1.27}, {"member": "Σ17 (410)[001] symmetric tilt boundary", "r²SCAN": -1.56, "PBEsol": -1.32, "RPBE": -1.13}, {"member": "Σ5 (210)[001] symmetric tilt boundary", "r²SCAN": -1.96, "PBEsol": -1.77, "RPBE": -1.53}], "agreement": {"margin": 0.05, "all methods": {"on_each_member's_sign": {"agree": 16, "disagree": 0}, "on_each_pair's_order": {"agree": 107, "disagree": 0, "too_close_to_tell": 13}}, "PBEsol against r²SCAN": {"on_each_member's_sign": {"agree": 16, "disagree": 0}, "on_each_pair's_order": {"agree": 108, "disagree": 0, "too_close_to_tell": 12}, "mean_difference": 0.191, "mean_absolute_difference_as_percent_of_the_mean_size": 9.1, "mean_absolute_difference_in_changes_between_members_as_percent_of_their_mean_size": 7.9}, "RPBE against r²SCAN": {"on_each_member's_sign": {"agree": 16, "disagree": 0}, "on_each_pair's_order": {"agree": 107, "disagree": 0, "too_close_to_tell": 13}, "mean_difference": 0.474, "mean_absolute_difference_as_percent_of_the_mean_size": 22.5, "mean_absolute_difference_in_changes_between_members_as_percent_of_their_mean_size": 12.8}}}]}